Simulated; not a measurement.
{"material": "P2₁/c Ba₃P₁₄(010) on Pnma Ca₃AsN(100)", "family": "junctions of semiconductors and insulators", "design": {"substrate": "Ca3AsN", "film": "Ba3P14", "fit": 1}, "method": "One abrupt interface between two stoichiometric slabs in vacuum, at 0 K, with the film strained to the substrate. Indices are on the axes of each space group's standard setting. Each crystal was relaxed beforehand in r²SCAN+rVV10 in VASP. The learned potential PET-MAD ranked its faces and endings, and with D3 chose the arrangement, and but for magnetic metals and some other magnets set the film's thinning and inner displacements and each slab's far face, which DFT holds as they are. r²SCAN+rVV10 in our DFT code (PAW, 480 eV, dipole correction) relaxed up to 6 Å on each side of the interface, and the same atoms of each slab alone, for up to three pairs of endings. The values are those of the pair with the highest work of separation less the cost of its two cuts, which is the potential's less what the bare slabs gain in DFT. Band edges are those of the unstrained bulk crystals in HSE06, plus any spin–orbit shift from r²SCAN in VASP, lined up by the atoms' potentials in each slab's middle, and followed to the interface along any field there.", "check_against_measurements": {"summary": "The valence offsets were compared with published measurements on 103 pairs, whatever face was measured, and the conduction offsets on 40, many of them derived from measured gaps. They were 0.91 and 0.93 eV off (root mean square). Half of the valence offsets were within 0.38 eV, but 19 missed by over 1 eV, and the worst by 3.9 eV. Sorted afterwards, those with a face that is said to be made neutral by a partly filled plane, or with a warning of a field, did no better than predicting no change, and those with a gap of over 6 eV were about 1.2 eV off. The work and the dipole are unchecked. About a fifth of the library was added after this comparison: most of its magnets, ordered alloys and semimetals, every crystal of over 24 atoms, and those with Pr, Nd or a noble gas.", "properties": {"valence offset": {"bar": "missed, with a mean error in a change of 0.92 eV, against a bar of 0.35 and 1.76 for predicting no change", "least_change_taken_as_resolved": "0.95 eV"}, "conduction offset": {"bar": "missed, with a mean error in a change of 0.70 eV, against a bar of 0.35 and 1.42 for predicting no change", "least_change_taken_as_resolved": "0.95 eV"}}}, "warnings": ["Only those faces of Ba₃P₁₄ that have small cells were tried, so it may have one of lower energy.", "Nothing tests how far the two crystals would react in time, or whether this interface could be grown. Other faces, endings or oxygen contents can give very different values."], "caution": "Some of these results are doubtful; see the notes after them.", "substrate": {"formula": "Ca3AsN", "space_group": "Pnma", "lattice_lengths_A": [6.69, 9.496, 6.699], "face": "(100)", "cells_in_the_ending": 1, "outer_planes_before_relaxing": "Ca, Ca at 0.4 Å, Ca₂As₂N₂ at 1.9 Å (the cut goes through a plane of Ca₂, and leaves it partly filled, with Ca)", "on_the_relaxed_bare_face": "each element's outermost atom lies at a depth of 0.0 Å for Ca, 1.1 Å for N and 1.3 Å for As", "hse06_gap_eV": 1.63, "r2scan_rvv10_gap_without_spin_orbit_coupling_eV": 1.2, "spin_orbit_coupling_included": true, "bare_ionisation_energy_eV": 2.22, "bare_electron_affinity_eV": 0.59}, "film": {"formula": "Ba3P14", "space_group": "P2_1/c", "lattice_lengths_A": [6.536, 12.994, 11.892], "face": "(010)", "cells_in_the_ending": 1, "outer_planes_before_relaxing": "P, P at 0.8 Å, P at 1.2 Å, BaP at 1.6 Å (the cut goes through a plane of P₂, and leaves it partly filled, with P)", "on_the_relaxed_bare_face": "each element's outermost atom lies at a depth of 0.0 Å for P and 1.9 Å for Ba", "note": "The lattice lengths are the unstrained crystal's, and the bare levels the strained film's.", "hse06_gap_eV": 2.43, "r2scan_rvv10_gap_without_spin_orbit_coupling_eV": 1.98, "spin_orbit_coupling_included": true, "bare_ionisation_energy_eV": 5.93, "bare_electron_affinity_eV": 3.5}, "fit": "1 cell of Ba₃P₁₄(010) on 1 of Ca₃AsN(100), with [100] along [001], in 63.6 Å² and 121 atoms; the film is strained by +2.5% and −4.9% in the plane and +1.1% along its normal", "values": {"valence_offset_eV": -0.95, "conduction_offset_eV": -0.15, "work_of_separation_J_per_m2": 1.11, "shortest_distance_across_A": 1.66, "interface_dipole_eV": 2.76, "alignment": "between types I and II, as the two conduction edges are nearly level"}, "standard_errors": {}, "definitions": {"valence_offset_eV": "The film's valence edge less the substrate's.", "conduction_offset_eV": "The film's conduction edge less the substrate's.", "work_of_separation_J_per_m2": "The energy to part the interface into two relaxed slabs, with the film still strained.", "shortest_distance_across_A": "The shortest distance between an atom of the substrate and one of the film.", "interface_dipole_eV": "How far joining raises the film's levels against the substrate's, from where a common vacuum level puts them."}, "search": ["the learned potential PET-MAD, with D3's dispersion, relaxed 48 placings of 2 pairs of endings, and has a work of separation of 1.02 J/m² for this one", "Ca₃AsN ends, before relaxing and in one cell of its face, in Ca, Ca at 0.4 Å, Ca₂As₂N₂ at 1.9 Å (the cut goes through a plane of Ca₂, and leaves it partly filled, with Ca)", "Ba₃P₁₄ ends, before relaxing and in one cell of its face, in P, P at 0.8 Å, P at 1.2 Å, BaP at 1.6 Å (the cut goes through a plane of P₂, and leaves it partly filled, with P)"], "other_endings": ["in the same DFT with Ca₃AsN ending in Ca₂, Ca₂As₂N₂ at 1.5 Å, Ca₂ at 2.9 Å, which ranks 0.06 J/m² behind: valence offset −1.12 eV, conduction offset −0.31 eV, dipole +2.59 eV and work of separation 0.98 J/m², with a bare ionisation energy of 2.22 eV for Ca₃AsN and P–N nearest across (its joined cell's furthest atom, of P, moved 1.77 Å; less sure, for a rearranged joined cell, the start of a reaction or of mixing and a slab that may have changed form)"], "bonding": "shortest distance across 1.66 Å (P–N, the film's atom first); contacts within 1.17 times their covalent radii and 0.7 Å of both atoms' shortest: P–N 1.6 per nm² at 1.66 Å, P–Ca 6.3 per nm² at 2.76–2.98 Å, Ba–Ca 3.1 per nm² at 4.00–4.09 Å", "structure": {"cell_A": [[6.699, 0.0, 0.0], [0.0, 9.496, 0.0], [0.0, 0.0, 57.6]], "symbols": "Ca Ca As Ca N N Ca As Ca Ca Ca Ca As Ca N N Ca As Ca Ca Ca Ca As Ca N N Ca As Ca Ca Ca Ca As Ca N N Ca As Ca Ca Ca Ca As Ca N N Ca As Ca Ca Ca Ca As Ca N N Ca As Ca Ca Ca Ca As Ca N N Ca As Ca Ca P P P Ba P P P P Ba P P P P Ba P P P P P P Ba P P P P Ba P P P P Ba P P P P P P Ba P P P P Ba P P P P Ba P P P", "substrate_atoms": 70, "positions_from_the_learned_potential_A": [[5.58, 0.0, 7.23], [1.18, 4.77, 7.31], [0.07, 2.32, 8.63], [3.47, 7.12, 8.44], [3.09, 4.74, 8.44], [3.67, 9.48, 8.37], [3.21, 2.33, 8.41], [0.0, 7.12, 8.66], [5.18, 4.61, 9.83], [4.99, 0.15, 10.24], [1.87, 4.86, 10.42], [1.65, 9.38, 10.03], [3.35, 2.38, 11.73], [6.5, 7.11, 11.77], [6.66, 4.75, 11.82], [0.01, 9.49, 11.83], [0.23, 2.37, 11.81], [3.33, 7.18, 11.85], [4.82, 4.58, 13.26], [4.82, 0.17, 13.26], [1.48, 4.92, 13.66], [1.48, 9.33, 13.66], [6.69, 2.37, 15.05], [3.58, 7.12, 15.1], [3.35, 4.75, 15.13], [3.35, 0.0, 15.13], [3.12, 2.37, 15.16], [0.01, 7.12, 15.22], [5.22, 4.58, 16.61], [5.22, 0.17, 16.61], [1.87, 4.92, 17.01], [1.87, 9.33, 17.01], [3.36, 2.37, 18.39], [6.47, 7.12, 18.45], [0.0, 4.75, 18.48], [0.0, 0.0, 18.48], [0.23, 2.37, 18.51], [3.34, 7.12, 18.57], [4.82, 4.58, 19.95], [4.82, 0.17, 19.95], [1.48, 4.92, 20.35], [1.48, 9.33, 20.35], [6.69, 2.37, 21.74], [3.58, 7.12, 21.8], [3.35, 4.75, 21.82], [3.35, 0.0, 21.82], [3.12, 2.37, 21.85], [0.01, 7.12, 21.91], [5.22, 4.58, 23.3], [5.22, 0.17, 23.3], [1.87, 4.92, 23.7], [1.87, 9.33, 23.7], [3.36, 2.33, 25.1], [6.62, 7.11, 25.08], [0.01, 4.74, 25.13], [0.0, 0.0, 25.18], [0.11, 2.39, 25.18], [3.27, 7.17, 25.27], [4.83, 4.86, 26.57], [4.85, 9.42, 26.59], [1.39, 4.76, 27.13], [1.42, 9.45, 27.02], [6.6, 2.4, 28.33], [3.14, 7.04, 28.57], [3.44, 4.73, 28.55], [3.52, 0.02, 28.69], [3.46, 2.48, 28.13], [6.49, 7.04, 28.14], [5.23, 4.83, 29.85], [5.8, 9.3, 29.74], [4.98, 3.53, 50.37], [6.52, 4.83, 49.48], [5.34, 6.66, 49.11], [5.68, 1.09, 48.47], [3.46, 3.72, 48.87], [3.72, 5.77, 48.02], [6.68, 3.9, 47.46], [4.59, 4.04, 46.87], [0.63, 6.82, 46.59], [3.24, 0.38, 46.54], [1.22, 0.43, 45.82], [4.33, 8.17, 45.56], [4.56, 0.8, 44.75], [2.08, 3.45, 44.64], [2.89, 7.2, 44.28], [1.64, 8.97, 43.86], [6.49, 5.6, 43.69], [3.15, 0.86, 43.09], [4.98, 4.22, 42.92], [6.24, 2.46, 42.49], [5.41, 8.18, 42.11], [1.21, 5.53, 42.06], [0.96, 3.43, 41.21], [4.61, 5.19, 40.97], [6.64, 5.15, 40.23], [3.97, 2.16, 40.1], [1.32, 8.65, 39.99], [3.34, 8.62, 39.24], [0.29, 0.87, 39.0], [0.04, 8.26, 38.17], [2.54, 5.62, 38.1], [1.71, 1.84, 37.7], [2.96, 0.08, 37.29], [4.8, 3.45, 37.12], [1.45, 8.19, 36.53], [6.31, 4.83, 36.35], [5.03, 6.59, 36.01], [5.91, 0.86, 35.7], [3.35, 3.51, 35.47], [3.58, 5.66, 34.71], [6.64, 3.87, 34.32], [4.6, 4.01, 33.6], [0.61, 6.93, 33.83], [3.43, 0.31, 33.61], [1.34, 0.44, 32.97], [4.45, 8.15, 32.51], [4.46, 0.93, 31.77], [1.92, 3.39, 31.58], [2.89, 7.09, 31.44], [1.55, 8.82, 31.12], [2.92, 0.69, 30.1]], "relaxed_positions_A": [[5.58, 0.0, 7.23], [1.18, 4.77, 7.31], [0.07, 2.32, 8.63], [3.47, 7.12, 8.44], [3.09, 4.74, 8.44], [3.67, 9.48, 8.37], [3.21, 2.33, 8.41], [0.0, 7.12, 8.66], [5.18, 4.61, 9.83], [4.99, 0.15, 10.24], [1.87, 4.86, 10.42], [1.65, 9.38, 10.03], [3.35, 2.38, 11.73], [6.5, 7.11, 11.77], [6.66, 4.75, 11.82], [0.01, 9.49, 11.83], [0.23, 2.37, 11.81], [3.33, 7.18, 11.85], [4.82, 4.58, 13.26], [4.82, 0.17, 13.26], [1.48, 4.92, 13.66], [1.48, 9.33, 13.66], [6.69, 2.37, 15.05], [3.58, 7.12, 15.1], [3.35, 4.75, 15.13], [3.35, 0.0, 15.13], [3.12, 2.37, 15.16], [0.01, 7.12, 15.22], [5.22, 4.58, 16.61], [5.22, 0.17, 16.61], [1.87, 4.92, 17.01], [1.87, 9.33, 17.01], [3.36, 2.37, 18.39], [6.47, 7.12, 18.45], [0.0, 4.75, 18.48], [0.0, 0.0, 18.48], [0.23, 2.37, 18.51], [3.34, 7.12, 18.57], [4.82, 4.58, 19.95], [4.82, 0.17, 19.95], [1.48, 4.92, 20.35], [1.48, 9.33, 20.35], [6.69, 2.37, 21.74], [3.58, 7.12, 21.8], [3.35, 4.75, 21.82], [3.35, 0.0, 21.82], [3.12, 2.37, 21.85], [0.01, 7.12, 21.91], [5.22, 4.58, 23.3], [5.22, 0.17, 23.3], [1.87, 4.92, 23.7], [1.87, 9.33, 23.7], [3.36, 2.34, 25.08], [6.62, 7.1, 25.08], [0.0, 4.74, 25.13], [-0.0, -0.02, 25.19], [0.1, 2.38, 25.2], [3.27, 7.16, 25.25], [4.82, 4.88, 26.58], [4.86, 9.38, 26.64], [1.37, 4.76, 27.12], [1.4, 9.42, 27.04], [6.57, 2.38, 28.27], [3.09, 7.0, 28.72], [3.43, 4.69, 28.51], [3.5, -0.04, 28.67], [3.41, 2.46, 28.09], [6.51, 7.02, 28.2], [5.21, 4.7, 29.84], [5.76, 9.25, 29.92], [4.87, 3.6, 50.68], [6.41, 4.9, 49.78], [5.24, 6.73, 49.42], [5.57, 1.16, 48.78], [3.36, 3.79, 49.18], [3.62, 5.85, 48.32], [6.57, 3.97, 47.77], [4.49, 4.11, 47.18], [0.53, 6.9, 46.89], [3.14, 0.45, 46.84], [1.12, 0.5, 46.12], [4.23, 8.24, 45.87], [4.46, 0.87, 45.06], [1.98, 3.52, 44.95], [2.79, 7.28, 44.58], [1.54, 9.04, 44.16], [6.39, 5.67, 44.0], [3.05, 0.93, 43.4], [4.88, 4.29, 43.23], [6.14, 2.53, 42.8], [5.31, 8.25, 42.41], [1.11, 5.6, 42.36], [0.86, 3.5, 41.51], [4.51, 5.26, 41.27], [6.53, 5.23, 40.54], [3.87, 2.23, 40.41], [1.22, 8.72, 40.29], [3.24, 8.69, 39.55], [0.19, 0.94, 39.3], [-0.06, 8.33, 38.48], [2.44, 5.69, 38.41], [1.61, 1.91, 38.01], [2.86, 0.15, 37.59], [4.69, 3.52, 37.42], [1.35, 8.26, 36.83], [6.21, 4.9, 36.66], [4.93, 6.67, 36.35], [5.84, 0.98, 35.89], [3.24, 3.62, 35.8], [3.49, 5.79, 35.02], [6.5, 3.98, 34.62], [4.45, 4.12, 33.95], [0.47, 7.04, 34.01], [4.05, 0.27, 33.19], [1.85, 0.36, 33.22], [4.59, 7.79, 32.23], [4.46, 1.61, 31.49], [1.81, 3.28, 31.61], [2.69, 6.92, 31.59], [1.64, 8.82, 31.3], [2.9, 0.67, 30.05]], "largest_force_eV_per_A": 0.058}, "notes_on_the_results": {"warnings": ["Ca₃AsN's bare levels, and so the dipole, are those of its partly filled plane, and may be far from a real surface's. So may the line-up, where the crystals hardly bond.", "Ba₃P₁₄'s bare levels, and so the dipole, are those of its partly filled plane, and may be far from a real surface's. So may the line-up, where the crystals hardly bond.", "The joined cell has rearranged, moving an atom of Ca in Ca₃AsN by 2.9 Å, and another search could end elsewhere.", "Alone, the slab of Ca₃AsN has rearranged, moving an atom of Ca by 3.3 Å, much as in the joined cell. Its bare levels are that slab's, and the work is measured against it.", "In the joined cell, through much of the slab of Ba₃P₁₄, some distances between neighbours have changed by about 0.3 Å beyond any strain, so it may no longer have the structure that is named."]}, "run_times": ["structure search with the learned potential PET-MAD and D3 (121 atoms): 437 s on 16 vCPUs (AMD EPYC).", "r²SCAN+rVV10 potentials and edges of a bulk crystal in our DFT code, 2 runs (20 to 34 atoms): 7 to 13 s each on 16 vCPUs (AMD EPYC).", "HSE06 band edges of a bulk crystal in our DFT code, 2 runs (20 to 34 atoms): 8 to 10 s each on 60 vCPUs (AMD EPYC).", "r²SCAN+rVV10 relaxation of a slab in our DFT code, 5 runs (51 to 121 atoms): 126 to 1,503 s each on 16 vCPUs (Intel Xeon).", "r²SCAN+rVV10 single point of a slab in our DFT code, 5 runs (51 to 121 atoms): 32 to 310 s each on 16 vCPUs (AMD EPYC, Intel Xeon)."]}